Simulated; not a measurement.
{"property": "how strain changes a point defect's energies", "host": "zinc-blende BN", "formula": "BN", "defect": "Ni on a site of B", "symbol": "Ni_B", "method": "Plane-wave PAW DFT, in a supercell of 256 sites with one k-point away from Γ, Gaussian smearing of 0.01 eV and no symmetry, at 0 K and without vibrations, dispersion or spin–orbit coupling. Each charge starts from its own lowest site, structure and spin, which a search of many sites, rebonded shapes and random moves had found in r²SCAN and HSE06, without strain. HSE06 relaxed the atoms to 0.005 eV/Å without strain, and to 0.01 at each strain of the series. DD-r²SCAN and r²SCAN each moved the atoms again, without strain. Each method has its own lattice and elastic constants, and its cutoff's middle is 510 eV in HSE06, 570 eV in DD-r²SCAN and 570 eV in r²SCAN. DD-r²SCAN is a dielectric-dependent global hybrid on r²SCAN, whose 22.4% of exact exchange is the inverse of r²SCAN's optical permittivity. G₀W₀ gives only the slope of the host's gap, on r²SCAN's orbitals and lattice and among 6×6×6 k-points. Each relaxed cell was searched for lower electronic states, with an open shell's net spin held. A strained one starts from the unstrained structure and magnetic order, so another form may come lower under strain. Dipoles come from the stress less the perfect supercell's, averaged over the defect's own symmetry. Charged formation energies have Kumagai and Oba's correction, with r²SCAN's static permittivity and its slope in the strain. Their dipoles take the band edge's own slope, in place of the program's estimated offset.", "known_error": "Against measurements, and as a share of their mean size, HSE06 missed the volumes of 12 dopants in Si, Ge, GaAs and diamond by 20% on average, the pressure shifts of 16 levels in Si, Ge, GaAs and InP by 19%, and the traceless dipoles of 6 defects in Si and diamond by 26%, with every clear sign right. Most of those levels' shifts are largely the band's own. No other host was checked, and so no oxide or nitride.", "definitions": "Strain and stress are positive in tension. The conventional cell's a lies along x and its b in the plane of x and y, and tensors are listed as xx, yy, zz, yz, xz and xy. The elastic dipole is minus the formation energy's slope in the strain, with the atoms' chemical potentials fixed. The relaxation volume is that energy's slope in the pressure, where 1 Å³ is 6.24 meV/GPa. It's the crystal's change of volume at a fixed number of sites. An atom's listed neighbours are only its nearest, and may leave out bonds that are over about a tenth longer. A charged defect's values depend on where its electrons go, and have the Fermi level tied to the valence band's top unless they name the conduction band. Where a strain splits either edge, dipoles and slopes take its mean, while the series takes the highest valence state and the lowest conduction one. Under biaxial strain the crystal is a film on the named plane with a free face, and under uniaxial stress a bar along the named direction with free sides, both by linear elasticity. Slopes are for the printed orientation under each equivalent plane or direction. The series takes at each sign the one that lowers the energy most, as if the defect could turn. Each charge is oriented and turned by itself, so the difference of two charges' printed slopes needn't be a level's.", "notes": ["By the search it can also take the charge -2, at which it wasn't strained.", "At a biaxial strain of +1% in HSE06, the charge +1 may have changed its form, as its energy is 30 meV lower than the stresses account for.", "At a uniaxial strain of +1% in HSE06, the charge -1 may have changed its form, as its energy is 15 meV lower than the stresses account for."], "host_crystal": {"space_group": "F-43m", "a_b_c_Å": {"HSE06": [3.596, 3.596, 3.596], "DD-r²SCAN": [3.592, 3.592, 3.592], "r²SCAN": [3.61, 3.61, 3.61]}, "volume_per_atom_Å3": {"HSE06": 5.81, "DD-r²SCAN": 5.79, "r²SCAN": 5.88}, "bulk_modulus_GPa": {"HSE06": 404, "DD-r²SCAN": 411, "r²SCAN": 390}, "elastic_constants_in_HSE06_GPa": {"C11": 841, "C12": 186, "C44": 482}, "band_gap_eV": {"HSE06": 5.8, "DD-r²SCAN": 6.7, "r²SCAN": 5.0}, "gap_under_pressure_meV_per_GPa": {"HSE06": 3.3, "DD-r²SCAN": 3.8, "r²SCAN": 3.3, "G₀W₀": 5.0}, "dipole_to_add_per_unit_charge_for_the_conduction_band_in_HSE06_eV": [1.3, 1.3, 1.3, 0.0, 0.0, 0.0]}, "states": [{"charge": 1, "net_spin_μB": 2, "structure_in_HSE06": {"point_group_within_0.04_Å": "3m", "in_words": "One Ni has 4 N at 1.76 Å, and lies on a site of B, which in the perfect crystal has 4 neighbours at a mean 1.56 Å. The largest moments, in μB, are 1.28 on Ni, 0.20 on N, 0.20 on N and 0.20 on N.", "nearest_atoms_Å": ["Ni 0.00 0.00 0.00", "N -0.99 -1.07 -0.99", "N 1.07 0.99 -0.99", "N 1.02 -1.02 1.02", "N -0.99 0.99 1.07"]}, "Bader_charges_and_volumes_in_HSE06": "Ni +1.18 e and 7.3 Å³; the perfect host's B +2.24 e and 1.5 Å³; the perfect host's N -2.24 e and 10.1 Å³", "elastic_dipole_eV": {"HSE06": [20.2, 20.2, 20.2, 3.0, -3.0, 3.0], "DD-r²SCAN": [20.7, 20.7, 20.7, 2.9, -2.9, 2.9], "r²SCAN": [19.8, 19.8, 19.8, 2.7, -2.7, 2.7]}, "relaxation_volume_Å3": {"HSE06": 8.0, "DD-r²SCAN": 8.1, "r²SCAN": 8.1}, "relaxation_volume_with_the_Fermi_level_at_the_conduction_band_Å3": {"HSE06": 8.5, "DD-r²SCAN": 8.7, "r²SCAN": 8.7}, "slopes_of_the_formation_energy": {"meV_per_%_of_biaxial_strain": {"(0 0 1), (0 1 0), (1 0 0)": {"HSE06": -315, "DD-r²SCAN": -324, "r²SCAN": -312}}, "meV_per_%_of_strain_under_uniaxial_stress": {"[1 1 0], [1 0 -1], [0 1 1]": {"HSE06": -189, "DD-r²SCAN": -192, "r²SCAN": -184}, "[1 -1 0], [0 1 -1], [1 0 1]": {"HSE06": -129, "DD-r²SCAN": -135, "r²SCAN": -130}}}}, {"charge": 0, "net_spin_μB": 3, "structure_in_HSE06": {"point_group_within_0.04_Å": "-43m", "in_words": "One Ni has 4 N at 1.78 Å, and lies on a site of B, which in the perfect crystal has 4 neighbours at a mean 1.56 Å. The largest moments, in μB, are 1.82 on Ni, 0.19 on N, 0.19 on N and 0.19 on N.", "nearest_atoms_Å": ["Ni 0.00 0.00 0.00", "N -1.03 -1.03 -1.03", "N 1.03 1.03 -1.03", "N 1.03 -1.03 1.03", "N -1.03 1.03 1.03"]}, "Bader_charges_and_volumes_in_HSE06": "Ni +1.21 e and 7.3 Å³", "elastic_dipole_eV": {"HSE06": [21.5, 21.5, 21.5, 0.0, 0.0, 0.0], "DD-r²SCAN": [21.9, 21.9, 21.9, 0.0, 0.0, 0.0], "r²SCAN": [20.9, 20.9, 20.9, 0.0, 0.0, 0.0]}, "relaxation_volume_Å3": {"HSE06": 8.5, "DD-r²SCAN": 8.6, "r²SCAN": 8.6}, "slopes_of_the_formation_energy": {"meV_per_%_of_biaxial_strain": {"(0 0 1), (0 1 0), (1 0 0)": {"HSE06": -336, "DD-r²SCAN": -344, "r²SCAN": -329}}, "meV_per_%_of_strain_under_uniaxial_stress": {"[1 1 0], [1 -1 0], [1 0 -1], [0 1 1], [0 1 -1], [1 0 1]": {"HSE06": -169, "DD-r²SCAN": -174, "r²SCAN": -166}}}}, {"charge": -1, "net_spin_μB": 2, "structure_in_HSE06": {"point_group_within_0.04_Å": "3m", "in_words": "One Ni has 4 N at 1.80 to 1.81 Å, and lies on a site of B, which in the perfect crystal has 4 neighbours at a mean 1.56 Å. The host's other largest moves are N by 0.31 Å. The largest moments, in μB, are 1.50 on Ni.", "nearest_atoms_Å": ["Ni 0.00 0.00 0.00", "N -1.04 1.04 1.04", "N -0.98 -1.08 -1.08", "N 1.08 0.98 -1.08", "N 1.08 -1.08 0.98"]}, "Bader_charges_and_volumes_in_HSE06": "Ni +1.03 e and 7.7 Å³", "elastic_dipole_eV": {"HSE06": [24.0, 24.0, 24.0, 2.4, -2.4, -2.4], "DD-r²SCAN": [24.8, 24.8, 24.8, 2.4, -2.4, -2.4], "r²SCAN": [23.0, 23.0, 23.0, 2.5, -2.5, -2.5]}, "relaxation_volume_Å3": {"HSE06": 9.5, "DD-r²SCAN": 9.7, "r²SCAN": 9.4}, "relaxation_volume_with_the_Fermi_level_at_the_conduction_band_Å3": {"HSE06": 9.0, "DD-r²SCAN": 9.1, "r²SCAN": 8.9}, "slopes_of_the_formation_energy": {"meV_per_%_of_biaxial_strain": {"(0 0 1), (0 1 0), (1 0 0)": {"HSE06": -374, "DD-r²SCAN": -389, "r²SCAN": -363}}, "meV_per_%_of_strain_under_uniaxial_stress": {"[1 1 0], [0 1 -1], [1 0 1]": {"HSE06": -165, "DD-r²SCAN": -173, "r²SCAN": -158}, "[1 -1 0], [1 0 -1], [0 1 1]": {"HSE06": -212, "DD-r²SCAN": -220, "r²SCAN": -208}}}}], "levels": [{"transition": "(+1/0)", "above_the_valence_band_eV": {"HSE06": 0.15, "DD-r²SCAN": 0.36, "r²SCAN": 0.09}, "growth_of_its_distance_from_the_valence_band_meV_per_GPa": {"HSE06": 3, "DD-r²SCAN": 3, "r²SCAN": 3}, "growth_of_its_distance_from_the_conduction_band_meV_per_GPa": {"HSE06": 0, "DD-r²SCAN": 1, "r²SCAN": 1}}, {"transition": "(0/-1)", "above_the_valence_band_eV": {"HSE06": 2.73, "DD-r²SCAN": 3.04, "r²SCAN": 2.42}, "growth_of_its_distance_from_the_valence_band_meV_per_GPa": {"HSE06": 6, "DD-r²SCAN": 7, "r²SCAN": 5}, "growth_of_its_distance_from_the_conduction_band_meV_per_GPa": {"HSE06": -3, "DD-r²SCAN": -3, "r²SCAN": -2}}], "agreement_of_the_methods": "Each of the defect's volumes and slopes has 3 methods. Of the 14 that aren't close to zero, they agree on every sign, and their range is a median 4% of the largest size. They agree on the order of the charges' volumes.", "series_in_HSE06": {"hydrostatic_pressure": {"volume_change_%": [-1.5, 0.0, 1.5], "pressure_GPa": [6.24, 0.0, -5.89], "band_gap_eV": [5.824, 5.805, 5.784], "charge_+1": {"change_in_formation_energy_meV": [307, 0, -299], "the_same_at_the_conduction_band_meV": [326, 0, -319], "mean_distance_from_Ni_to_its_4_nearest_N_Å": [1.754, 1.762, 1.77]}, "charge_0": {"change_in_formation_energy_meV": [328, 0, -319], "mean_distance_from_Ni_to_its_4_nearest_N_Å": [1.771, 1.779, 1.786]}, "charge_-1": {"change_in_formation_energy_meV": [365, 0, -357], "mean_distance_from_Ni_to_its_4_nearest_N_Å": [1.799, 1.807, 1.816]}, "(+1/0)_above_the_valence_band_eV": [0.172, 0.152, 0.132], "(0/-1)_above_the_valence_band_eV": [2.771, 2.734, 2.695]}, "biaxial_strain_on_(0 0 1)_unless_another_is_named": {"strain_%": [-2.0, -1.0, 0.0, 1.0, 2.0], "stress_GPa": [-20.32, -9.8, 0.0, 9.12, 17.6], "volume_change_per_unit_strain": 1.56, "band_gap_eV": [5.566, 5.687, 5.805, 5.522, 5.257], "rise_of_the_valence_top_beyond_its_mean_slope_meV": [110, 52, 0, 95, 186], "what_spin–orbit_coupling_would_add_to_that_rise_meV": [-1, -1, 0, -8, -7], "charge_+1": {"change_in_formation_energy_meV": [653, 329, 0, -289, -590], "the_same_at_the_conduction_band_meV": [415, 211, 0, -572, -1138], "mean_distance_from_Ni_to_its_4_nearest_N_Å": [1.745, 1.753, 1.762, 1.767, 1.775]}, "charge_0": {"change_in_formation_energy_meV": [675, 337, 0, -335, -666], "mean_distance_from_Ni_to_its_4_nearest_N_Å": [1.763, 1.771, 1.779, 1.787, 1.795]}, "charge_-1": {"change_in_formation_energy_meV": [603, 311, 0, -498, -990], "mean_distance_from_Ni_to_its_4_nearest_N_Å": [1.789, 1.798, 1.807, 1.816, 1.825]}, "(+1/0)_above_the_valence_band_eV": [0.173, 0.16, 0.152, 0.106, 0.076], "(0/-1)_above_the_valence_band_eV": [2.662, 2.708, 2.734, 2.571, 2.41]}, "uniaxial_stress_along_[1 1 0]_unless_another_is_named": {"strain_%": [-1.0, 0.0, 1.0], "stress_GPa": [-9.84, 0.0, 9.25], "volume_change_per_unit_strain": 0.79, "band_gap_eV": [5.718, 5.805, 5.655], "rise_of_the_valence_top_beyond_its_mean_slope_meV": [53, 0, 47], "what_spin–orbit_coupling_would_add_to_that_rise_meV": [-7, 0, -7], "charge_+1": {"direction": ["[1 -1 0]", null, "[1 1 0]"], "change_in_formation_energy_meV": [152, 0, -144], "the_same_at_the_conduction_band_meV": [65, 0, -294], "mean_distance_from_Ni_to_its_4_nearest_N_Å": [1.757, 1.762, 1.766]}, "charge_0": {"change_in_formation_energy_meV": [169, 0, -170], "mean_distance_from_Ni_to_its_4_nearest_N_Å": [1.775, 1.779, 1.783]}, "charge_-1": {"direction": ["[1 1 0]", null, "[1 -1 0]"], "change_in_formation_energy_meV": [111, 0, -293], "mean_distance_from_Ni_to_its_4_nearest_N_Å": [1.803, 1.807, 1.812]}, "(+1/0)_above_the_valence_band_eV": [0.169, 0.152, 0.126], "(0/-1)_above_the_valence_band_eV": [2.676, 2.734, 2.611]}}, "run_times": ["HSE06 relaxation and search for lower states of the perfect supercell, in the DFT code (256 atoms): 29 s on one H200.", "HSE06 relaxation and search for lower states, in the DFT code, 5 runs (256 atoms): 30 to 101 s each on one H100.", "HSE06 relaxations and searches for lower states under strain of the perfect supercell, in the DFT code (256 atoms): 44 s on one H100.", "HSE06 relaxations and searches for lower states under strain of the perfect supercell, in the DFT code, 3 runs (256 atoms): 42 to 103 s each on one H200.", "HSE06 relaxations and searches for lower states under strain, in the DFT code, 3 runs (256 atoms): 166 to 300 s each on one H100.", "DD-r²SCAN relaxation and search for lower states of the perfect supercell, in the DFT code (256 atoms): 29 s on one H200.", "DD-r²SCAN relaxation and search for lower states, in the DFT code, 3 runs (256 atoms): 42 to 99 s each on one H100.", "r²SCAN relaxation and search for lower states of the perfect supercell, in the DFT code (256 atoms): 100 s on 8 vCPUs (AMD EPYC).", "r²SCAN relaxation and search for lower states, in the DFT code, 3 runs (256 atoms): 136 to 549 s each on 8 vCPUs (AMD EPYC, Intel Xeon)."]}